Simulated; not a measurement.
{"property": "nucleation of a metal on a surface: a small cluster, flat against heaped", "metal": "Al", "atoms": 4, "substrate": "Ta(110)", "series": ["Al clusters on Ta(110), by the number of atoms", "Clusters of 4 atoms on Ta(110), by the metal", "Clusters of 4 Al atoms, by the substrate"], "slab": "The slab was cut from the bulk crystal, and its lowest 48 atoms are held. Its cell has 96 atoms.", "method": "Plane-wave PAW DFT, with a dipole correction, a 3×3 k-mesh and 0.15 eV of Gaussian smearing, from which the energies are extrapolated to none. r²SCAN+rVV10 (cutoff 450 eV) chose the structures. RPBE (420 eV) and PBEsol (420 eV) relaxed those again wherever they give a value, with no wider search. Each of these has its own lattice constant. In the DFT code each final energy had a search for lower electronic states with collinear spins, which doesn't try every magnetic order. There is no spin–orbit, zero-point or thermal term, and no vibrations were calculated. The free atom is in each method's lowest state, which needn't be the real atom's.", "search": "The learned potentials PET-MAD-S v1.6.0 and PET-OMat-S v1.0.0 (with D3) relaxed 216 random, grown and altered starts, and any that split or came within 4.3 Å of its periodic image was dropped. r²SCAN+rVV10 at 450 eV on a 2×2 k-mesh shifted off Γ began to relax 8 of their low structures, and went on with 3, of which 2 had the full settings. A potential also chose some of the relaxations' steps, but every structure here ends on DFT's own forces (at most 0.06 eV/Å, or 0.08 in the other relaxed methods).", "definitions": "A cluster is heaped if an atom sits on top of others, or stands over 1.2 Å above one and clearly further from the slab, so an upright one counts. Any other is called flat, and can be tilted, puckered or even three-dimensional. Either may be a saddle. One under which a bond of the slab has parted counts apart, as reacted. Reactions, alloying and defects weren't searched for. But for their difference, the energies are of the lower of flat and heaped, and a positive binding is a gain.", "known_errors": "This method missed our own marks against measurements. In r²SCAN+rVV10, dimers' binding on metals had a median error of 47% (0.09 eV; always guessing the measured median gives 34%), too strong in 6 of 14, with the right sign in 10 of 11 changes over 0.1 eV. Lone atoms' binding, nearly all on metals, had a median error of 26% (0.53 eV; always guessing the measured median gives 15%), too strong in 21 of 26, with the right sign in 48 of 62 changes over 0.1 eV. Whether the flat cluster of six is the lower gave the observed wetting in 50 of 59 pairs, and wrongly said 'wets' in 9 and 'does not wet' in 0, while guessing that metals alone are wetted gets 50. No nitride, silica or passivated face was among these. A search of twice the effort from another seed, on 25 random pairs of this sort, ended over 0.1 eV lower for 8 of 129 structures and as much higher for 1 (by at most 1.2 eV, or 11% of that one's binding against free atoms). It found 6 forms that the first hadn't, and missed 3. With a denser mesh (and a metal one layer thicker) or a wider sheet, the binding per atom of 12 clusters of four against free atoms moved by at most 0.09 eV (2%). Heaped less flat moved by at most 0.11 eV (10% of its mean size), but for one case whose new search missed the lowest heap, by 2.0 eV.", "energies_eV": {"binding per atom, against lone adatoms": {"r²SCAN+rVV10": 0.32, "RPBE": 0.3, "PBEsol": 0.35}, "binding of the last atom, against a lone adatom": {"r²SCAN+rVV10": 0.56, "RPBE": 0.52, "PBEsol": 0.58}, "energy per atom over the bulk metal": {"r²SCAN+rVV10": -0.55, "RPBE": -0.44, "PBEsol": -0.43}, "binding per atom, against free atoms": {"r²SCAN+rVV10": 4.29, "RPBE": 3.6, "PBEsol": 4.24}, "binding against two clusters, of 2 and 2 atoms": {"r²SCAN+rVV10": 0.61, "RPBE": 0.56, "PBEsol": 0.69}}, "agreement_on_the_sign": {"binding per atom, against lone adatoms": "all 3 methods agree"}, "forms_not_found": {"heaped": "Of the heaped structures that r²SCAN+rVV10 followed, 2 became flat."}, "structures_in_r²SCAN+rVV10": {"surface_cell_ang": [[11.41, -8.07], [7.61, 10.76]], "flat": {"shape": "planar", "raised_atoms": 0, "distances_between_neighbours_ang": [2.69, 2.69, 2.7, 2.7, 3.22], "each_atom's_nearest_in_the_slab_ang": ["Ta 2.73, Ta 2.74, Ta 3.01, Ta 3.01", "Ta 2.73, Ta 2.74, Ta 3.01, Ta 3.01", "Ta 2.68, Ta 2.68", "Ta 2.68, Ta 2.68"], "heights_over_the_clean_slab's_highest_atom_but_H_ang": [2.04, 2.04, 2.08, 2.07], "largest_move_of_a_slab_atom_but_H_ang": 0.2, "bader_charge_e": 0.1, "atoms'_Hirshfeld_moments_muB": [0.0, 0.0, 0.0, 0.0], "moment_of_the_cell_muB": 0.0, "work_function_eV": 4.74, "binding_within_the_cluster_lifted_off_and_frozen_eV": 6.3, "binding_of_that_frozen_cluster_to_the_slab_eV": 10.85, "distance_to_its_periodic_image_ang": 9.7, "atoms_from_its_middle_ang": ["Al 0.93 1.32 -0.02", "Al -0.93 -1.32 -0.02", "Al -1.76 1.25 0.02", "Al 1.76 -1.25 0.02"], "nearest_slab_atoms_ang": ["Ta 2.92 0.16 -1.95", "Ta 0.83 -2.81 -1.95", "Ta -2.92 -0.15 -1.95", "Ta -0.83 2.81 -1.95", "Ta 0.00 0.00 -2.22", "Ta 1.99 2.81 -2.05", "Ta -1.99 -2.81 -2.05", "Ta 3.70 -2.61 -1.96", "Ta -3.70 2.61 -1.96"]}}, "lone_adatom": {"binding_against_the_free_atom_eV": {"r²SCAN+rVV10": 3.97, "RPBE": 3.3, "PBEsol": 3.89}, "in_r²SCAN+rVV10": {"each_atom's_nearest_in_the_slab_ang": ["Ta 2.61, Ta 2.61, Ta 2.94, Ta 2.94"], "heights_over_the_clean_slab's_highest_atom_but_H_ang": [1.88], "largest_move_of_a_slab_atom_but_H_ang": 0.15, "bader_charge_e": 0.15, "atoms'_Hirshfeld_moments_muB": [0.0], "moment_of_the_cell_muB": 0.0, "work_function_eV": 4.83}}, "free_atom's_unpaired_electrons": {"r²SCAN+rVV10": 1.0, "RPBE": 1.0, "PBEsol": 1.0}, "bulk_metal_cohesive_energy_eV": {"r²SCAN+rVV10": 3.74, "RPBE": 3.16, "PBEsol": 3.81}, "clean_slab_in_r²SCAN+rVV10": {"work_function_eV": 4.99}, "other_runs": "Those of the lone adatom, the clean slab and the other references are in this pair's record of two atoms, and each smaller cluster's in its own.", "run_times": ["search for a cluster's structures on the learned potential PET-MAD-S v1.6.0 (100 atoms): 278 s on 8 vCPUs (Intel Xeon).", "search for a cluster's structures on the learned potential PET-OMat-S v1.0.0 (100 atoms): 196 s on 8 vCPUs (Intel Xeon).", "r²SCAN+rVV10 points of a first look at a cluster (first steps chosen on PET-MAD-S v1.6.0, corrected to them), in the DFT code, 5 runs (100 atoms): 313 to 637 s each on 8 vCPUs (AMD EPYC, Intel Xeon).", "r²SCAN+rVV10 points of a first look at a cluster (first steps chosen on PET-OMat-S v1.0.0, corrected to them), in the DFT code, 3 runs (100 atoms): 358 to 570 s each on 8 vCPUs (AMD EPYC, Intel Xeon).", "r²SCAN+rVV10 points that relax a cluster, with the search for lower states (first steps chosen on PET-MAD-S v1.6.0, corrected to them), in the DFT code (100 atoms): 2,855 s on 32 vCPUs (Intel Xeon).", "r²SCAN+rVV10 points that relax a cluster, with the search for lower states (first steps chosen on PET-OMat-S v1.0.0, corrected to them), in the DFT code (100 atoms): 2,273 s on 32 vCPUs (AMD EPYC).", "RPBE points that relax a cluster, with the search for lower states (first steps chosen on PET-OMat-S v1.0.0, corrected to them), in the DFT code (100 atoms): 447 s on 32 vCPUs (Intel Xeon).", "PBEsol points that relax a cluster, with the search for lower states (first steps chosen on PET-OMat-S v1.0.0, corrected to them), in the DFT code (100 atoms): 764 s on 32 vCPUs (AMD EPYC 9755).", "r²SCAN+rVV10 single points of a cluster lifted off its slab, with the search for lower states, in the DFT code (4 atoms): 150 s on 8 vCPUs (AMD EPYC)."]}